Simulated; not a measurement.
{"title": "Ordered monolayers of R–COOH (R = octadecyl) on bare monoclinic HfO₂(-111)", "method": "Plane-wave PAW DFT in VASP 6.6.1, at 0 K with no vibrations. rev-vdW-DF2 relaxed the structures, and r²SCAN+rVV10, optB88-vdW and BEEF-vdW are single points on those. The three vdW-DFs use VASP's recommended PAW datasets at 500 eV, and r²SCAN+rVV10 harder ones at 600 eV. The single points have real-space projectors, a dipole correction and on a metal a finer mesh of k-points than the relaxations. Smearing is Gaussian, of 0.15 eV on a metal and otherwise 0.03, and energies are extrapolated to none. At each density, rigid molecules with extended chains were packed from random starts, the learned potential PET-MAD-S with D3 relaxed and varied the best of those, and DFT relaxed the lowest few. The free molecule is the lowest of up to four conformers, with its chain extended. A second search on the potential began from the lowest arrangements of the heads and their protons that it had found with ethyl tails.", "known_errors": "This kind of calculation missed our marks against measured monolayers, each of which was compared at its measured density, or else at the one with the lowest energy per molecule. For 33 layers the change of work function was off by 0.5 to 0.6 eV (69 to 87%, by the functional), mostly too negative, which is about as poor as guessing one value. Only 8 of those were measured from a clean face, and there rev-vdW-DF2 was off by 0.4 eV (56%). The tilts of 22 were off by 23° (109%), mostly too large. The thicknesses of 13 were off by 18%, and the densities of 18 by 19%, both mostly too small. The energies are unchecked. A second, harder search of 55 random layers found a packing over 0.1 eV lower for 3 of them, by up to 0.3 eV (16%). It moved their changes of work function, which depend strongly on the packing, by about 0.14 eV (12%) on average, and by up to 1.6 eV. Finer k-points moved 16 layers' energies by at most 0.02 eV (0.3% on average). The layer is a perfect crystal with at most three molecules in its cell, on a flat face. So small a cell can space the heads unevenly, which overstates a layer's crowding. A real layer has disordered chains, domains and pinholes, and may rebuild the face, as thiolates do on Cu, Ag and Au by binding adatoms. The search started from the stated form of the head, with acidic protons free to move, so another form may be lower. No barrier to forming the layer, or to its falling apart, was calculated. The energies leave out the entropy that a gas loses on binding, and any solvent, so they don't by themselves say which density forms. ", "face": {"name": "bare monoclinic HfO₂(-111)", "made": "The slab was cut from the bulk crystal, with 3 trilayers, of which the lowest is held. Its back is bare and relaxed. It keeps the lattice constants of r²SCAN+rVV10, and was relaxed again in each layer's own cell."}, "molecule": {"formula": "C₁₉H₃₈O₂", "smiles": "OC(=O)CCCCCCCCCCCCCCCCCC", "R": "octadecyl"}, "equation": "R–COOH → RCOO* + H*", "notation": "* marks what is on the face, and a negative energy is downhill from the clean face and the gas. The H* is on one of the face's anions. A tilt is from the face's normal, and the thickness runs from the clean face's highest atom to each molecule's highest, both other than H, and is averaged over the cell's molecules. The change of work function is that of the vacuum level over the face, against that under the slab. It leaves out band bending.", "layers": [{"molecules_per_nm²": 4.58, "area_per_molecule_Å²": 21.8, "molecules_in_the_cell": 2, "k_points": "3×3", "energy_of_the_equation_per_molecule_eV": {"rev-vdW-DF2": -3.48, "r²SCAN+rVV10": -3.76, "optB88-vdW": -4.23, "BEEF-vdW": -2.51}, "energy_per_area_in_rev-vdW-DF2_eV_per_nm²": -15.9, "change_of_work_function_eV": {"rev-vdW-DF2": -1.52, "r²SCAN+rVV10": -1.51, "optB88-vdW": -1.51, "BEEF-vdW": -1.4}, "tilt_of_each_tail_degrees": [42, 41], "thickness_Å": 19.0, "gauche_bonds_within_the_cell's_tails": 0, "each_molecule's_bonds_to_the_face_Å": ["O–Hf 2.14, O–Hf 2.19", "O–Hf 2.23"], "packings_relaxed_with_the_potential": 476, "DFT's_other_packings_above_it_eV_per_molecule": [0.15, 0.19]}, {"molecules_per_nm²": 2.29, "area_per_molecule_Å²": 43.7, "molecules_in_the_cell": 1, "k_points": "3×3", "energy_of_the_equation_per_molecule_eV": {"rev-vdW-DF2": -3.89, "r²SCAN+rVV10": -4.24, "optB88-vdW": -4.6, "BEEF-vdW": -3.16}, "energy_per_area_in_rev-vdW-DF2_eV_per_nm²": -8.9, "change_of_work_function_eV": {"rev-vdW-DF2": -1.43, "r²SCAN+rVV10": -1.44, "optB88-vdW": -1.43, "BEEF-vdW": -1.35}, "tilt_of_each_tail_degrees": [67], "thickness_Å": 10.6, "gauche_bonds_within_the_cell's_tails": 0, "each_molecule's_bonds_to_the_face_Å": ["O–Hf 2.18, O–Hf 2.23"], "packings_relaxed_with_the_potential": 240, "DFT's_other_packings_above_it_eV_per_molecule": [0.01, 0.06]}], "between_the_densities": {"molecules_per_nm²_with_the_lowest_energy_per_molecule": {"rev-vdW-DF2": 2.29, "r²SCAN+rVV10": 2.29, "optB88-vdW": 2.29, "BEEF-vdW": 2.29}, "one_density_is_within_0.05_eV_of_the_lowest_in_every_method": true, "energy_of_each_added_molecule_eV": {"from 2.29 to 4.58 per nm²": {"rev-vdW-DF2": -3.1, "r²SCAN+rVV10": -3.3, "optB88-vdW": -3.9, "BEEF-vdW": -1.9}}, "note": "An added molecule's energy is a small difference between two layers, which magnifies their errors several times."}, "structure_of_one_layer": {"molecules_per_nm²": 4.58, "cell_Å": [[6.265, 3.678, 0.0], [-5.605, 3.678, 0.0], [0.0, 0.0, 54.0]], "atoms_Å": ["O -3.95 3.17 1.00 held", "O 4.99 4.09 1.45 held", "O -1.22 4.18 1.55 held", "Hf -2.43 2.31 1.90 held", "O 2.56 4.31 1.95 held", "Hf 3.79 2.56 2.16 held", "Hf 0.65 3.77 2.45 held", "O 1.77 1.99 2.14 held", "Hf -5.03 3.99 2.42 held", "O 0.22 5.78 2.94 held", "O -0.57 2.21 3.15 held", "O -3.36 3.06 3.49 held", "O 3.74 2.91 4.13", "O 1.03 3.85 4.50", "O 0.23 0.27 4.74", "Hf -0.12 5.71 5.06", "O -1.39 4.10 5.20", "Hf -0.28 2.26 5.29", "Hf -3.33 3.50 5.48", "O -2.21 1.68 5.57", "Hf 2.79 3.78 5.75", "O 1.78 1.83 6.01", "O 1.64 5.60 6.27", "O 4.46 2.85 6.63", "O -0.23 2.70 7.33", "O -2.98 3.63 7.66", "O 2.42 3.67 7.86", "Hf 1.46 1.72 8.12", "O -5.42 3.81 8.26", "Hf 1.97 5.68 8.42", "Hf 4.51 3.30 8.65", "O 0.02 5.08 8.70", "Hf -1.25 3.47 8.96", "O -2.28 1.59 9.08", "O -2.43 5.37 9.43", "O 0.49 2.51 9.78", "O 1.10 -1.18 10.49", "C 0.06 -0.88 11.19", "O -1.04 -0.45 10.71", "C 0.18 -1.06 12.68", "C 0.97 -2.33 13.03", "C 1.06 -2.56 14.53", "C 1.86 -3.81 14.89", "C 1.95 -4.03 16.40", "C 2.73 -5.28 16.80", "C 2.83 -5.48 18.31", "C 3.61 -6.73 18.71", "C 3.71 -6.92 20.22", "C 4.48 -8.18 20.63", "C 4.58 -8.37 22.14", "C 5.35 -9.62 22.55", "C 5.44 -9.81 24.06", "C 6.22 -11.06 24.47", "C 6.31 -11.25 25.99", "C 7.08 -12.50 26.40", "C 7.17 -12.69 27.92", "C 7.94 -13.94 28.32", "H -0.83 -1.07 13.11", "H 0.70 -0.17 13.08", "H 1.97 -2.27 12.58", "H 0.48 -3.20 12.54", "H 0.05 -2.63 14.96", "H 1.53 -1.68 15.01", "H 1.40 -4.69 14.41", "H 2.87 -3.74 14.46", "H 0.93 -4.09 16.83", "H 2.41 -3.15 16.87", "H 3.75 -5.23 16.37", "H 2.26 -6.17 16.34", "H 3.31 -4.59 18.76", "H 1.81 -5.53 18.74", "H 3.14 -7.62 18.25", "H 4.63 -6.68 18.28", "H 4.18 -6.03 20.68", "H 2.69 -6.97 20.65", "H 5.51 -8.13 20.20", "H 4.01 -9.07 20.17", "H 5.05 -7.48 22.60", "H 3.56 -8.41 22.56", "H 6.37 -9.57 22.12", "H 4.88 -10.51 22.09", "H 5.91 -8.92 24.52", "H 4.42 -9.86 24.49", "H 7.24 -11.02 24.05", "H 5.75 -11.95 24.02", "H 6.77 -10.36 26.44", "H 5.28 -11.30 26.41", "H 6.61 -13.39 25.95", "H 8.10 -12.46 25.98", "H 7.64 -11.80 28.37", "H 6.15 -12.73 28.34", "H 7.99 -14.06 29.41", "H 8.97 -13.91 27.93", "H 7.47 -14.85 27.90", "O -2.88 5.05 11.85", "C -2.08 4.08 12.09", "O -1.42 3.46 11.18", "C -1.87 3.69 13.54", "C -1.06 2.43 13.85", "C -0.96 2.20 15.36", "C -0.17 0.96 15.78", "C -0.08 0.77 17.30", "C 0.69 -0.48 17.72", "C 0.78 -0.66 19.24", "C 1.56 -1.92 19.66", "C 1.66 -2.11 21.17", "C 2.43 -3.36 21.58", "C 2.53 -3.56 23.10", "C 3.30 -4.81 23.51", "C 3.40 -5.00 25.02", "C 4.17 -6.26 25.44", "C 4.26 -6.44 26.96", "C 5.03 -7.70 27.38", "C 5.12 -7.88 28.90", "C 5.88 -9.13 29.32", "H -2.88 3.62 14.00", "H -1.41 4.57 14.03", "H -0.05 2.52 13.41", "H -1.52 1.56 13.35", "H -1.98 2.13 15.78", "H -0.51 3.09 15.83", "H -0.63 0.06 15.33", "H 0.85 1.01 15.36", "H -1.11 0.73 17.72", "H 0.38 1.67 17.75", "H 1.72 -0.43 17.30", "H 0.22 -1.37 17.27", "H 1.26 0.23 19.69", "H -0.24 -0.71 19.67", "H 1.09 -2.81 19.20", "H 2.58 -1.87 19.23", "H 2.13 -1.22 21.63", "H 0.64 -2.16 21.60", "H 3.45 -3.32 21.15", "H 1.96 -4.25 21.12", "H 3.00 -2.67 23.55", "H 1.51 -3.61 23.52", "H 4.33 -4.77 23.08", "H 2.83 -5.70 23.05", "H 3.87 -4.11 25.48", "H 2.37 -5.05 25.45", "H 5.19 -6.21 25.02", "H 3.70 -7.15 24.99", "H 4.73 -5.55 27.42", "H 3.23 -6.49 27.38", "H 4.56 -8.59 26.93", "H 6.05 -7.66 26.96", "H 5.59 -6.99 29.35", "H 4.10 -7.91 29.32", "H 5.93 -9.23 30.42", "H 6.92 -9.11 28.94", "H 5.41 -10.04 28.92", "H 0.49 2.28 10.73", "H -2.66 5.34 10.49"]}, "run_times": ["rev-vdW-DF2 relaxation of a molecule in VASP, with the learned potential PET-MAD-S choosing the steps, 2 runs (59 atoms): 527 to 528 s each on 32 vCPUs (AMD EPYC).", "single points of a molecule in VASP, in rev-vdW-DF2, optB88-vdW, BEEF-vdW (59 atoms): 360 s on 32 vCPUs (Intel Xeon).", "single points of a molecule in VASP, in r²SCAN+rVV10 (59 atoms): 431 s on 32 vCPUs (AMD EPYC).", "search over packings with the learned potential PET-MAD-S and D3, 6 runs (58 to 154 atoms): 567 to 3,881 s each on 32 vCPUs (AMD EPYC).", "rev-vdW-DF2 relaxation in VASP, with the learned potential PET-MAD-S choosing the steps, 6 runs (95 to 154 atoms): 667 to 15,338 s each on 32 vCPUs (AMD EPYC).", "rev-vdW-DF2 relaxation in VASP, with the learned potential PET-MAD-S choosing the steps, 3 runs (36 atoms): 796 to 986 s each on 16 vCPUs (AMD EPYC).", "single points in VASP, in rev-vdW-DF2, optB88-vdW, BEEF-vdW, 2 runs (95 to 154 atoms): 733 to 1,255 s each on 32 vCPUs (AMD EPYC).", "single points in VASP, in r²SCAN+rVV10, 3 runs (36 to 154 atoms): 888 to 1,559 s each on 32 vCPUs (AMD EPYC).", "single points in VASP, in rev-vdW-DF2, with spin, 2 runs (95 to 154 atoms): 1,075 to 1,106 s each on 32 vCPUs (AMD EPYC).", "single points in VASP, in rev-vdW-DF2, optB88-vdW, BEEF-vdW (36 atoms): 803 s on 16 vCPUs (AMD EPYC).", "search over packings with the learned potential PET-MAD-S and D3, 6 runs (47 to 95 atoms): 266 to 596 s each on 16 vCPUs (AMD EPYC)."]}